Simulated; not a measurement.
{"material": "Pm-3m ZrRh₃(111) on P6₃/mmc MoS₂(0001)", "family": "metals on semiconductors and insulators", "design": {"substrate": "MoS2", "film": "ZrRh3", "fit": 1}, "method": "One abrupt interface between two stoichiometric slabs in vacuum, at 0 K, with the film strained to the substrate. Indices are on the axes of each space group's standard setting. Each crystal was relaxed beforehand in r²SCAN+rVV10 in VASP. The learned potential PET-MAD ranked its faces and endings, and with D3 chose the arrangement, and but for magnetic metals and some other magnets set the film's thinning and inner displacements and each slab's far face, which DFT holds as they are. r²SCAN+rVV10 in our DFT code (PAW, 480 eV, dipole correction) relaxed up to 6 Å on each side of the interface, and the same atoms of each slab alone, for up to three pairs of endings. The values are those of the pair with the highest work of separation less the cost of its two cuts, which is the potential's less what the bare slabs gain in DFT. Band edges are those of the unstrained bulk crystals in HSE06, plus any spin–orbit shift from r²SCAN in VASP, lined up by the atoms' potentials in each slab's middle, and followed to the interface along any field there.", "check_against_measurements": {"summary": "The barriers were compared with published measurements on 249 pairs, whatever face was measured and with a pair's two barriers related by its measured gap, and were 0.45 eV off for electrons and 0.53 for holes (root mean square), with the largest misses on wide gaps. Their differences between two substrates under one metal beat predicting none, though for electrons only narrowly without the gaps of over 5 eV, but those between two metals on one substrate didn't: they were 0.44 eV off against 0.38, though 70% of those measured at 0.2 eV or more had the right sign. The works were compared with those of 62 pairs, mostly from liquid drops on ceramics or glass and then raised by 28% (the median by which the solid metals' calculated surface energies exceed their liquids' measured surface tensions), and were 0.76 J/m² too high on average, most of all on nitrides, SiC and diamond, and their differences were worse than predicting none (1.04 against 0.54 J/m²). The dipole is unchecked. Where two metals' barriers were calculated to differ by 0.65 eV or more, the measured difference was typically a third of that, so a ranking of metals is the calculation's, and may not hold in real contacts. The 25 electron barriers that were calculated at 0.6 eV or less, with 1.5 eV or more for holes, were 0.5 eV too low on average. About a fifth of the library was added after this comparison: most of its magnets, ordered alloys and semimetals, every crystal of over 24 atoms, and those with Pr, Nd or a noble gas. Eleven electron barriers with those metals, seven of them Cr's, were then 0.77 eV off, or 0.43 without Cr on BN, which was 2.2 eV too low. Three more were stopped unfinished.", "properties": {"electron barrier": {"bar": "missed, with an error in a change of substrate of 0.63 eV, against a bar of 0.40 and 1.31 for predicting no change", "least_change_taken_as_resolved": "0.65 eV"}, "hole barrier": {"bar": "missed, with an error in a change of substrate of 0.80 eV, against a bar of 0.40 and 1.71 for predicting no change", "least_change_taken_as_resolved": "0.8 eV"}}, "failed": {"a barrier's change between two metals on one substrate": "an error of 0.44 eV, against a bar of 0.40 and 0.38 for predicting no change", "work of separation": "an error in a change of 1.04 J/m², against a bar of 0.45 and 0.54 for predicting no change"}}, "known_limit": "Against measurements of liquid metals on crystals with a gap, this method's works of separation did worse than predicting no change. They are those of ideal, clean faces, and can be many times the measured ones, above all on diamond, SiC and nitrides.", "warnings": ["Nothing tests whether the two crystals would react, or whether this interface could be grown. Other faces, endings or oxygen contents can give very different values."], "substrate": {"formula": "MoS2", "space_group": "P6_3/mmc", "lattice_lengths_A": [3.175, 3.175, 12.402], "face": "(0001)", "cells_in_the_ending": 1, "outer_planes_before_relaxing": "S, Mo at 1.6 Å", "hse06_gap_eV": 1.45, "r2scan_rvv10_gap_without_spin_orbit_coupling_eV": 1.01, "spin_orbit_coupling_included": true, "bare_ionisation_energy_eV": 5.73, "bare_electron_affinity_eV": 4.29}, "film": {"formula": "ZrRh3", "space_group": "Pm-3m", "lattice_lengths_A": [3.922, 3.922, 3.922], "face": "(111)", "cells_in_the_ending": 1, "outer_planes_before_relaxing": "ZrRh₃, ZrRh₃ at 2.3 Å", "note": "The lattice lengths are the unstrained crystal's, and the bare levels the strained film's.", "bare_work_function_eV": 4.54}, "fit": "1 cell of ZrRh₃(111) on 3 of MoS₂(0001), with [1-10] along [1-100], in 26.2 Å² and 60 atoms; the film is strained by −0.9% and −0.9% in the plane and +0.7% along its normal", "values": {"electron_barrier_eV": 0.51, "hole_barrier_eV": 0.93, "work_of_separation_J_per_m2": 1.97, "shortest_distance_across_A": 2.31, "interface_dipole_eV": -0.26}, "standard_errors": {}, "definitions": {"electron_barrier_eV": "The substrate's conduction edge less the Fermi level.", "hole_barrier_eV": "The Fermi level less the substrate's valence edge.", "work_of_separation_J_per_m2": "The energy to part the interface into two relaxed slabs, with the film still strained.", "shortest_distance_across_A": "The shortest distance between an atom of the substrate and one of the film.", "interface_dipole_eV": "How far joining raises the film's levels against the substrate's, from where a common vacuum level puts them."}, "search": ["the learned potential PET-MAD, with D3's dispersion, relaxed 32 placings, and has a work of separation of 2.23 J/m² for this one", "MoS₂ ends, before relaxing and in one cell of its face, in S, Mo at 1.6 Å", "ZrRh₃ ends, before relaxing and in one cell of its face, in ZrRh₃, ZrRh₃ at 2.3 Å"], "other_endings": [], "bonding": "shortest distance across 2.31 Å (Rh–S, the film's atom first); contacts within 1.17 times their covalent radii and 0.7 Å of both atoms' shortest: Rh–S 11.5 per nm² at 2.31–2.32 Å, Zr–S 11.5 per nm² at 2.88–2.89 Å", "structure": {"cell_A": [[0.0, 5.499, 0.0], [-4.762, -2.749, 0.0], [0.0, 0.0, 50.4]], "symbols": "S Mo S S Mo S S Mo S S Mo S S Mo S S Mo S S Mo S S Mo S S Mo S S Mo S S Mo S S Mo S Zr Rh Rh Rh Zr Rh Rh Rh Zr Rh Rh Rh Zr Rh Rh Rh Zr Rh Rh Rh Zr Rh Rh Rh", "substrate_atoms": 36, "positions_from_the_learned_potential_A": [[-1.59, 0.92, 7.69], [-3.18, 1.83, 9.25], [-1.59, 0.92, 10.81], [-3.17, 1.83, 13.86], [-1.59, 0.92, 15.41], [-3.17, 1.83, 16.97], [-1.59, 0.92, 20.06], [-3.17, 1.83, 21.61], [-1.59, 0.92, 23.17], [-3.17, 1.86, 26.15], [-1.59, 0.92, 27.67], [-3.16, 1.75, 29.28], [-3.18, -1.83, 7.69], [-0.0, 1.83, 9.25], [-3.18, -1.83, 10.81], [-0.0, 1.83, 13.86], [-3.17, -1.83, 15.41], [-0.0, 1.83, 16.97], [-3.17, -1.83, 20.06], [-0.0, 1.83, 21.61], [-3.17, -1.83, 23.17], [-4.73, -0.93, 26.15], [-3.17, 3.66, 27.75], [-0.07, 1.87, 29.28], [-0.0, 3.67, 7.69], [-1.59, -0.92, 9.25], [-0.0, 3.67, 10.81], [-1.59, 4.58, 13.86], [-0.0, 3.67, 15.41], [-1.59, 4.58, 16.97], [-0.0, 3.67, 20.06], [-1.59, 4.58, 21.61], [-0.0, 3.67, 23.17], [-1.61, 4.56, 26.15], [-4.76, 0.92, 27.68], [-1.52, -0.86, 29.28], [-4.75, 0.92, 42.69], [-2.37, 2.29, 42.71], [-2.37, -0.44, 42.7], [-0.0, 0.92, 42.71], [-1.58, 0.93, 40.49], [-3.96, -0.45, 40.49], [-3.97, 2.3, 40.49], [-1.58, 3.67, 40.49], [-3.17, -1.82, 38.22], [-0.79, -0.45, 38.22], [-0.79, 2.3, 38.22], [-3.17, 0.92, 38.22], [-4.76, 0.92, 35.97], [-2.38, 2.3, 35.96], [-2.38, -0.45, 35.95], [-4.75, -1.83, 35.96], [-1.58, 0.92, 33.7], [-3.94, -0.45, 33.68], [-3.97, 2.31, 33.68], [-1.59, 3.65, 33.68], [-3.17, -1.83, 31.42], [-0.81, 5.0, 31.46], [-0.73, 2.3, 31.46], [-3.2, 0.97, 31.46]], "relaxed_positions_A": [[-1.59, 0.92, 7.69], [-3.18, 1.83, 9.25], [-1.59, 0.92, 10.81], [-3.17, 1.83, 13.86], [-1.59, 0.92, 15.41], [-3.17, 1.83, 16.97], [-1.59, 0.92, 20.06], [-3.17, 1.83, 21.61], [-1.59, 0.92, 23.17], [-3.17, 1.87, 26.18], [-1.58, 0.92, 27.7], [-3.16, 1.75, 29.32], [-3.18, -1.83, 7.69], [-0.0, 1.83, 9.25], [-3.18, -1.83, 10.81], [0.0, 1.83, 13.86], [-3.17, -1.83, 15.41], [0.0, 1.83, 16.97], [-3.17, -1.83, 20.06], [0.0, 1.83, 21.61], [-3.17, -1.83, 23.17], [-4.73, -0.92, 26.18], [-3.17, 3.67, 27.79], [-0.08, 1.87, 29.32], [-0.0, 3.67, 7.69], [-1.59, -0.92, 9.25], [-0.0, 3.67, 10.81], [-1.59, 4.58, 13.86], [0.0, 3.67, 15.41], [-1.59, 4.58, 16.97], [0.0, 3.67, 20.06], [-1.59, 4.58, 21.61], [0.0, 3.67, 23.17], [-1.6, 4.57, 26.18], [-4.75, 0.92, 27.72], [-1.51, -0.85, 29.32], [-4.76, 0.91, 42.73], [-2.38, 2.28, 42.75], [-2.38, -0.46, 42.75], [-0.01, 0.91, 42.75], [-1.59, 0.91, 40.53], [-3.97, -0.46, 40.53], [-3.97, 2.28, 40.53], [-1.58, 3.66, 40.53], [-3.18, -1.84, 38.27], [-0.79, -0.47, 38.27], [-0.79, 2.28, 38.27], [-3.18, 0.91, 38.27], [-4.76, 0.92, 36.01], [-2.38, 2.29, 36.0], [-2.37, -0.46, 36.0], [-4.76, -1.83, 36.0], [-1.58, 0.92, 33.76], [-3.94, -0.46, 33.71], [-3.98, 2.31, 33.71], [-1.6, 3.65, 33.71], [-3.17, -1.83, 31.47], [-0.81, 5.0, 31.5], [-0.74, 2.3, 31.49], [-3.19, 0.96, 31.5]], "largest_force_eV_per_A": 0.02}, "run_times": ["structure search with the learned potential PET-MAD and D3 (60 atoms): 131 s on 16 vCPUs (AMD EPYC).", "r²SCAN+rVV10 potentials and edges of a bulk crystal in our DFT code (6 atoms): 5 s on 16 vCPUs (Intel Xeon).", "HSE06 band edges of a bulk crystal in our DFT code (6 atoms): 6 s on 16 vCPUs (AMD EPYC).", "r²SCAN+rVV10 relaxation of a slab in our DFT code, 3 runs (24 to 60 atoms): 43 to 187 s each on 16 vCPUs (Intel Xeon).", "r²SCAN+rVV10 single point of a slab in our DFT code, 3 runs (24 to 60 atoms): 30 to 192 s each on 16 vCPUs (AMD EPYC, Intel Xeon)."]}